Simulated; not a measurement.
{"formula": "Zr2Rh3Sn2", "space_group": "R3m", "property": "magnetic ground state among collinear orders", "method": {"name": "r²SCAN", "program": "dft", "known_error": "On metals with no moment on V to Ni or in an f shell in our tests, it told rightly whether a magnet has a net moment or is an antiferromagnet in 4 of 7, gave moments to 7 of 18 that have no magnetic order, and made weak magnets' moments several times too large. Its competing phases and elements may have used one too. Put on one zero, their energies agreed within 0.13 meV per atom in nine of ten, but about one magnetic run in fifty ended in another state."}, "notes": ["The moments are spins alone, and a site's is that within a sphere whose radius is about 0.4 of its atom's shortest bond.", "A label such as Rh1 counts that element's sites, in the structure's order.", "The values with spin–orbit coupling rest on a further run, with no atom moved and the spins started along c. All the others leave it out.", "The polarisation is averaged over about 0.1 eV.", "The magnetic orders were compared without spin–orbit coupling, which is strong on Rh, and can change which is lowest.", "r²SCAN can give a metal moments that are too large, or that the real one lacks, and can choose the wrong order."], "caution": "Some of these results are doubtful; see the notes after them.", "values": {"magnetic_order": "ferromagnetic", "kind_of_order_is_decided_in_this_method": true, "net_moment_μB_per_formula_unit": 1.0, "magnetisation_T": 0.089, "site_moments_μB": {"Rh1": 0.2, "Rh2": 0.18, "Rh3": 0.43, "Sn2": 0.03}, "spin_polarisation_at_fermi_level_percent": 97, "whole_band_gap_of_the_insulating_spin_eV": 0.42, "with_spin_orbit": {"sizes_of_spin_moments_μB": {"Rh": {"from": 0.18, "to": 0.42}}, "net_spin_moment_μB_per_formula_unit": 0.99}, "without_it_on_the_same_k_points": {"sizes_of_spin_moments_μB": {"Rh": {"from": 0.18, "to": 0.43}}, "net_spin_moment_μB_per_formula_unit": 1.0}, "list_of_orders": [{"order": "parallel spins", "energy_meV_per_magnetic_atom": 0}, {"order": "spins opposed in none of the Rh3–Rh3 pairs at 4.53 Å and 1/4 of the Rh1–Rh3 pairs at 5.54 Å (0.3 μB on only 2/3 of the Rh)", "energy_meV_per_magnetic_atom": 23}, {"order": "spins opposed in 2/3 of the Rh3–Rh3 pairs at 4.53 Å (0.3 μB on only 1/3 of the Rh)", "energy_meV_per_magnetic_atom": 41}]}, "structure": {"cell": {"a": 4.525, "c": 22.132}, "sites": [["Zr", "3a", 0, 0, 0], ["Zr", "3a", 0, 0, 0.4926], ["Rh", "3a", 0, 0, 0.1231], ["Rh", "3a", 0, 0, 0.6196], ["Rh", "3a", 0, 0, 0.8726], ["Sn", "3a", 0, 0, 0.2503], ["Sn", "3a", 0, 0, 0.7438]], "relaxed_in": "r²SCAN", "starting_structure": "a guess, made by putting other elements into another crystal's structure, and relaxing or resizing it with learned potentials"}, "ground_state": {"method": "r²SCAN", "program": "dft", "energy_above_hull_meV_per_atom": 0}, "notes_on_the_results": {"notes": ["By their coarse meshes of k-points, the list's energies can be several meV off.", "This is the lowest state found from 17 collinear starts. The list's distances and energies, per magnetic atom, are from rougher runs with fewer k-points, on the structure relaxed from parallel spins. With the full k-points, and relaxed only where that promised a gain, the best other state lies 20 meV per magnetic atom higher. The list leaves out the state without moments, which lies at +47. The atoms that count as magnetic here are 1/3 of the Rh.", "It is a half-metal, with its gap in the minority spin."]}}